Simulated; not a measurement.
{"formula": "Fr5Br4Cl", "space_group": "Immm", "property": "effective masses", "method": {"name": "r²SCAN+rVV10 without spin–orbit coupling or phonons, as the bare bands' conductivity masses, averaged over each edge's carriers at 300 K", "program": "The DFT code and BoltzTraP2 26.3.1", "known_error": "In our tests against HSE06 with spin–orbit coupling, r²SCAN's mean masses were 8% off for the electrons of 12 semiconductors and 13% off for the holes of nine, which were mostly too light."}, "notes": ["A carrier's mass is the harmonic mean over directions.", "The distance to the next band is the least at one k-point, among the states within 0.1 eV of the edge.", "Spin–orbit coupling on its heavy atoms can change the masses markedly.", "Coordinates of k are in the reciprocal axes of the conventional cell.", "The remaining notes are on the crystal's structure and ground state.", "Nearly all the compounds of Fr from which the hull is built are copies of like elements' compounds, so a missing competing phase is likelier than usual.", "The gap of a halide in r²SCAN+rVV10 is typically 25 to 35% too narrow, by our tests.", "With spin–orbit coupling a gap in r²SCAN+rVV10 is usually too narrow, so it needn't be nearer the real one than the gap without."], "values": {"electron_mass_mₑ": 0.34, "electron_masses_by_direction_mₑ": {"along c": 0.34, "along b": 0.34, "along a": 0.35}, "electron_density_of_states_mass_mₑ": 0.34, "effective_density_of_conduction_states_at_300_K_per_cm3": 5e+18, "conduction_bottom_at": "Γ", "distance_to_the_next_conduction_band_eV": 1.03, "hole_mass_mₑ": 2.4, "hole_masses_by_direction_mₑ": {"along b": 0.86, "along a": 17, "along c": 27}, "hole_density_of_states_mass_mₑ": 8.1, "effective_density_of_valence_states_at_300_K_per_cm3": 5.7e+20, "valence_top_at": "zone-boundary point k = (0, 0, 1)", "distance_to_the_next_valence_band_eV": 0.0}, "structure": {"cell": {"a": 5.161, "b": 7.314, "c": 25.858}, "sites": [["Fr", "2a", 0, 0, 0], ["Fr", "4i", 0, 0, 0.2018], ["Fr", "4i", 0, 0, 0.4056], ["Br", "4j", 0.5, 0, 0.1004], ["Br", "4j", 0.5, 0, 0.3035], ["Cl", "2d", 0.5, 0, 0.5]], "relaxed_in": "r²SCAN+rVV10", "starting_structure": "a guess, made by putting other elements into another crystal's structure, with its cell estimated from like compounds, by learned potentials and a fit to DFT's volumes"}, "ground_state": {"method": "r²SCAN+rVV10", "program": "dft", "energy_above_hull_meV_per_atom": 56, "magnetic_order": "none"}, "notes_on_the_results": {"notes": ["The valence band comes within 0.02 eV of its top at Γ too."]}, "run_times": {"this_property": ["r²SCAN+rVV10 single point with band energies, 6 runs (10 atoms, 25 k-points): from 12 s (bands at 32 k-points) to 61 s (bands at 320 k-points) on 16 vCPUs, summing to 3.0 min.", "BoltzTraP2, band interpolation and Boltzmann transport (10 atoms, 13 bands, 461 irreducible k-points): 17 s on 4 vCPUs (AMD EPYC).", "Together these used 50 vCPU-minutes."]}}